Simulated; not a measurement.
{"formula": "NbNiPt2", "space_group": "Pmmn", "property": "plasma frequency and Fermi velocity", "method": {"name": "r²SCAN", "program": "The DFT code and BoltzTraP2 26.3.1", "known_error": "In our tests on 28 metals, its plasma frequencies missed the measured ones by 13% in the median and were mostly too high, most of all in the magnets Fe and FeSn, at 1.7 and 2.6 times the measured."}, "notes": ["BoltzTraP2 interpolated the bands from 728 irreducible k-points. The sums over the Fermi surface are at 300 K, without spin–orbit coupling. The plasma frequency is Drude's, unscreened. All electrons are taken to have one mean free path λ, which isn't calculated. Correlations that make electrons heavier are left out."], "values": {"plasma_frequency_eV": 3.89, "rms_fermi_velocity_1e5_m_per_s": 4.15, "resistivity_times_mean_free_path_1e-16_ohm_m2": 14.9, "lowest_plasma_frequency_eV": 2.8, "highest_plasma_frequency_eV": 4.57, "resistivity_times_mean_free_path_along_best_axis_1e-16_ohm_m2": 10.9, "resistivity_times_mean_free_path_along_worst_axis_1e-16_ohm_m2": 28.5}, "structure": {"origin_choice": 2, "cell": {"a": 4.441, "b": 5.436, "c": 4.812}, "sites": [["Nb", "2a", 0.25, 0.25, 0.1521], ["Ni", "2b", 0.25, 0.75, 0.1682], ["Pt", "4e", 0.25, 0.4989, 0.6743]], "relaxed_in": "r²SCAN", "starting_structure": "a guess, made by putting other elements into another crystal's structure, and relaxing or resizing it with learned potentials"}, "ground_state": {"method": "r²SCAN", "program": "dft", "energy_above_hull_meV_per_atom": 0, "magnetic_order": "none"}, "notes_on_the_results": {"notes": ["The plasma frequency is 4.57 eV along a, 4.07 along b and 2.80 along c, with a root mean square of 3.89. On their own k-mesh, these sums have 0.49 states per eV and atom at the Fermi level.", "The resistivity times λ is 10.9 × 10⁻¹⁶ Ω m² along a, 13.5 along b and 28.5 along c, with a harmonic mean of 14.9."]}, "run_times": {"this_property": ["r²SCAN single point with band energies (8 atoms, 360 k-points, bands at 112 k-points): 23 s on 4 vCPUs (AMD EPYC).", "r²SCAN single point with band energies, 4 runs (8 atoms, 360 k-points): from 10 s (bands at 320 k-points) to 19 s (bands at 728 k-points) on 16 vCPUs (AMD EPYC), summing to 53 s.", "BoltzTraP2, band interpolation and Boltzmann transport, 3 runs (8 atoms, 6 bands): from 5 s (112 irreducible k-points) to 8 s (728 irreducible k-points) on 4 vCPUs (AMD EPYC), summing to 19 s.", "Together these used 17 vCPU-minutes."]}}